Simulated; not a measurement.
{"property": "nucleation of a metal on a surface: a small cluster, flat against heaped", "metal": "Pt", "atoms": 2, "substrate": "bare α-Al₂O₃(0001)", "series": ["Pt clusters on bare α-Al₂O₃(0001), by the number of atoms", "Clusters of 2 atoms on bare α-Al₂O₃(0001), by the metal", "Clusters of 2 Pt atoms, by the substrate"], "slab": "The slab was cut from the bulk crystal, with 4 Al–O₃–Al layers, of which the lowest is held. Its back is bare and relaxed. Its cell has 140 atoms.", "method": "Plane-wave PAW DFT, with a dipole correction, a 2×2 k-mesh and 0.03 eV of Gaussian smearing, from which the energies are extrapolated to none. r²SCAN+rVV10 (cutoff 570 eV) chose the structures. PBEsol (510 eV) and rev-vdW-DF2 (510 eV) relaxed those again wherever they give a value, with no wider search. All are on r²SCAN+rVV10's lattice. HSE06+D3(BJ) (510 eV) gives single points on r²SCAN+rVV10's structures. In the DFT code each final energy had a search for lower electronic states with collinear spins, which doesn't try every magnetic order. There is no spin–orbit, zero-point or thermal term, and no vibrations were calculated. The free atom is in each method's lowest state, which needn't be the real atom's.", "search": "The learned potentials PET-MAD-S v1.6.0 and PET-OMat-S v1.0.0 (with D3) and a third one relaxed 350 random, grown and altered starts, and any that split or came within 4.3 Å of its periodic image was dropped. r²SCAN+rVV10 at 450 eV on a 1×1 k-mesh shifted off Γ began to relax 14 of their low structures, and went on with 8, of which 4 had the full settings. A potential also chose some of the relaxations' steps, but every structure here ends on DFT's own forces (at most 0.06 eV/Å, or 0.08 in the other relaxed methods).", "definitions": "A cluster is heaped if an atom sits on top of others, or stands over 1.2 Å above one and clearly further from the slab, so an upright one counts. Any other is called flat, and can be tilted, puckered or even three-dimensional. Either may be a saddle. One under which a bond of the slab has parted counts apart, as reacted. Reactions, alloying and defects weren't searched for. But for their difference, the energies are of the lower of flat and heaped, and a positive binding is a gain.", "known_errors": "This method missed our own marks against measurements. In r²SCAN+rVV10, dimers' binding on metals had a median error of 47% (0.09 eV; always guessing the measured median gives 34%), too strong in 6 of 14, with the right sign in 10 of 11 changes over 0.1 eV. Lone atoms' binding, nearly all on metals, had a median error of 26% (0.53 eV; always guessing the measured median gives 15%), too strong in 21 of 26, with the right sign in 48 of 62 changes over 0.1 eV. Whether the flat cluster of six is the lower gave the observed wetting in 50 of 59 pairs, and wrongly said 'wets' in 9 and 'does not wet' in 0, while guessing that metals alone are wetted gets 50. No nitride, silica or passivated face was among these. A search of twice the effort from another seed, on 25 random pairs of this sort, ended over 0.1 eV lower for 8 of 129 structures and as much higher for 1 (by at most 1.2 eV, or 11% of that one's binding against free atoms). It found 6 forms that the first hadn't, and missed 3. With a denser mesh (and a metal one layer thicker) or a wider sheet, the binding per atom of 12 clusters of four against free atoms moved by at most 0.09 eV (2%). Heaped less flat moved by at most 0.11 eV (10% of its mean size), but for one case whose new search missed the lowest heap, by 2.0 eV.", "doubts": ["Some of these results are doubtful; see the notes after them."], "note": "Its flat form's atoms differ in height by 1.3 Å, so that form isn't a level layer.", "energies_eV": {"heaped less flat, for the whole cluster (positive if flat is lower)": {"r²SCAN+rVV10": 0.73, "PBEsol": 0.73, "rev-vdW-DF2": 0.66, "HSE06+D3(BJ)": 0.7}, "binding per atom, against lone adatoms": {"r²SCAN+rVV10": 0.99, "PBEsol": 1.01, "rev-vdW-DF2": 0.9, "HSE06+D3(BJ)": 0.75}, "binding of the last atom, against a lone adatom": {"r²SCAN+rVV10": 1.97, "PBEsol": 2.03, "rev-vdW-DF2": 1.81, "HSE06+D3(BJ)": 1.51}, "energy per atom over the bulk metal": {"r²SCAN+rVV10": 2.68, "PBEsol": 2.87, "rev-vdW-DF2": 2.57}, "binding per atom, against free atoms": {"r²SCAN+rVV10": 3.43, "PBEsol": 3.55, "rev-vdW-DF2": 3.34, "HSE06+D3(BJ)": 2.99}}, "agreement_on_the_sign": {"heaped less flat, for the whole cluster (positive if flat is lower)": "all 4 methods agree", "binding per atom, against lone adatoms": "all 4 methods agree"}, "structures_in_r²SCAN+rVV10": {"surface_cell_ang": [[12.58, 0.0], [-6.29, 10.89]], "flat": {"shape": "a line", "raised_atoms": 0, "distances_between_neighbours_ang": [2.4], "each_atom's_nearest_in_the_slab_ang": ["Al 2.44", "O 2.17, O 2.18, O 2.48"], "heights_over_the_clean_slab's_highest_atom_but_H_ang": [2.83, 1.51], "largest_move_of_a_slab_atom_but_H_ang": 0.5, "bader_charge_e": -0.34, "atoms'_Hirshfeld_moments_muB": [0.6, 1.1], "moment_of_the_cell_muB": 2.0, "highest_filled_and_lowest_empty_level_on_the_mesh_from_the_vacuum_eV": [-5.42, -4.52], "binding_within_the_cluster_lifted_off_and_frozen_eV": 3.6, "binding_of_that_frozen_cluster_to_the_slab_eV": 3.27, "distance_to_its_periodic_image_ang": 10.7, "atoms_from_its_middle_ang": ["Pt -0.30 -0.95 0.66", "Pt 0.30 0.95 -0.66"], "nearest_slab_atoms_ang": ["O -0.45 -0.07 -2.42", "O 0.43 2.38 -2.30", "Al -0.24 -1.70 -1.66", "O 2.05 0.40 -2.34", "Al -1.16 2.97 -1.94", "Al 0.67 0.88 -3.64", "O -2.41 1.91 -2.34"]}, "heaped": {"shape": "a line", "raised_atoms": 1, "distances_between_neighbours_ang": [2.31], "each_atom's_nearest_in_the_slab_ang": ["Al 3.95", "O 2.15, Al 2.45"], "heights_over_the_clean_slab's_highest_atom_but_H_ang": [4.02, 1.77], "largest_move_of_a_slab_atom_but_H_ang": 0.35, "bader_charge_e": -0.21, "atoms'_Hirshfeld_moments_muB": [1.1, 0.8], "moment_of_the_cell_muB": 2.0, "highest_filled_and_lowest_empty_level_on_the_mesh_from_the_vacuum_eV": [-5.41, -4.38], "binding_within_the_cluster_lifted_off_and_frozen_eV": 3.7, "binding_of_that_frozen_cluster_to_the_slab_eV": 2.43, "distance_to_its_periodic_image_ang": 12.3, "atoms_from_its_middle_ang": ["Pt -0.25 0.13 1.12", "Pt 0.25 -0.13 -1.12"], "nearest_slab_atoms_ang": ["O 0.39 0.65 -3.12", "Al -1.18 1.26 -2.55", "O -0.49 -1.73 -3.03", "O 2.03 -1.34 -3.03", "Al 0.66 -0.82 -4.29", "O -2.42 0.22 -3.07"]}}, "states_in_HSE06+D3(BJ)": {"flat": {"moment_of_the_cell_muB": 2.0, "highest_filled_and_lowest_empty_level_on_the_mesh_from_the_vacuum_eV": [-5.81, -3.98]}, "heaped": {"moment_of_the_cell_muB": 2.0, "highest_filled_and_lowest_empty_level_on_the_mesh_from_the_vacuum_eV": [-5.89, -3.8]}, "clean slab": {"band_edges_from_the_vacuum_on_a_3x3_mesh_through_Gamma_eV": [-7.36, -1.19]}, "D3's_part_of_heaped_less_flat_which_can_jump_with_coordination_eV": 0.18}, "lone_adatom": {"binding_against_the_free_atom_eV": {"r²SCAN+rVV10": 2.45, "PBEsol": 2.54, "rev-vdW-DF2": 2.43, "HSE06+D3(BJ)": 2.24}, "in_r²SCAN+rVV10": {"each_atom's_nearest_in_the_slab_ang": ["O 1.99"], "heights_over_the_clean_slab's_highest_atom_but_H_ang": [1.84], "largest_move_of_a_slab_atom_but_H_ang": 0.41, "bader_charge_e": -0.26, "atoms'_Hirshfeld_moments_muB": [0.0], "moment_of_the_cell_muB": 0.0, "highest_filled_and_lowest_empty_level_on_the_mesh_from_the_vacuum_eV": [-5.08, -3.48]}}, "free_atom's_unpaired_electrons": {"r²SCAN+rVV10": 2.0, "PBEsol": 2.0, "rev-vdW-DF2": 2.0, "HSE06+D3(BJ)": 2.0}, "bulk_metal_cohesive_energy_eV": {"r²SCAN+rVV10": 6.11, "PBEsol": 6.41, "rev-vdW-DF2": 5.9}, "clean_slab_in_r²SCAN+rVV10": {"band_edges_from_the_vacuum_on_a_3x3_mesh_through_Gamma_eV": [-6.64, -1.28]}, "notes_on_the_results": {"doubts": ["The program questioned the state or energy of the free atom in PBEsol (fractionally_occupied_shell) and the free atom in rev-vdW-DF2 (fractionally_occupied_shell)."]}, "run_times": ["relaxations with a learned potential, and not DFT, 6 runs (141 to 142 atoms): 1 to 13 s each on one shared H100.", "search for a cluster's structures on the learned potential PET-MAD-S v1.6.0, 2 runs (141 to 142 atoms): 191 to 342 s each on 8 vCPUs (AMD EPYC, Intel Xeon).", "search for a cluster's structures on the learned potential PET-OMat-S v1.0.0, 2 runs (141 to 142 atoms): 175 to 582 s each on 8 vCPUs (AMD EPYC, Intel Xeon).", "r²SCAN+rVV10 points of a first look at a cluster, in the DFT code, 9 runs (141 to 142 atoms): 81 to 724 s each on 8 vCPUs (AMD EPYC, Intel Xeon).", "r²SCAN+rVV10 points of a first look at a cluster (first steps chosen on PET-MAD-S v1.6.0, corrected to them), in the DFT code, 5 runs (141 to 142 atoms): 109 to 469 s each on 8 vCPUs (AMD EPYC, Intel Xeon).", "r²SCAN+rVV10 points of a first look at a cluster (first steps chosen on PET-OMat-S v1.0.0, corrected to them), in the DFT code, 7 runs (141 to 142 atoms): 127 to 766 s each on 8 vCPUs (AMD EPYC, Intel Xeon).", "r²SCAN+rVV10 points that relax a cluster, in the DFT code, 3 runs (142 atoms): 48 to 277 s each on 8 vCPUs (AMD EPYC).", "r²SCAN+rVV10 points that relax a cluster (first steps chosen on PET-OMat-S v1.0.0, corrected to them), in the DFT code, 3 runs (141 to 142 atoms): 307 to 1,040 s each on 8 vCPUs (Intel Xeon).", "r²SCAN+rVV10 points that relax a cluster (first steps chosen on PET-MAD-S v1.6.0, corrected to them), in the DFT code, 3 runs (142 atoms): 33 to 212 s each on 8 vCPUs (AMD EPYC).", "r²SCAN+rVV10 points that relax a cluster, with the search for lower states, in the DFT code, 3 runs (142 atoms): 516 to 1,138 s each on 16 vCPUs (AMD EPYC, Intel Xeon, Intel Xeon 6975P-C).", "r²SCAN+rVV10 points that relax a cluster, with the search for lower states (first steps chosen on PET-MAD-S v1.6.0, corrected to them), in the DFT code, 2 runs (141 to 142 atoms): 536 to 675 s each on 16 vCPUs (AMD EPYC, Intel Xeon).", "PBEsol points that relax a cluster, with the search for lower states, in the DFT code, 2 runs (142 atoms): 433 to 455 s each on 16 vCPUs (Intel Xeon, Intel Xeon 6975P-C).", "rev-vdW-DF2 points that relax a cluster, with the search for lower states, in the DFT code, 2 runs (142 atoms): 316 to 755 s each on 16 vCPUs (AMD EPYC).", "HSE06+D3(BJ) single point of a cluster on its slab, with the search for lower states, in the DFT code, 3 runs (141 to 142 atoms): 961 to 5,529 s each on 32 vCPUs (AMD EPYC, AMD EPYC 9755).", "r²SCAN+rVV10 single points of a cluster lifted off its slab, with the search for lower states, in the DFT code, 2 runs (2 atoms): 84 to 163 s each on 8 vCPUs (AMD EPYC 9755).", "r²SCAN+rVV10 relaxation of a clean slab (140 atoms): 141 s on 16 vCPUs (AMD EPYC).", "test of whether clusters break a slab's bonds, on the learned potential PET-MAD-S v1.6.0 (144 atoms): 294 s on 4 vCPUs (AMD EPYC).", "test of whether clusters break a slab's bonds, on the learned potential PET-OMat-S v1.0.0 (144 atoms): 251 s on 4 vCPUs (AMD EPYC).", "drawing of a cluster's random starts, 14 runs (141 to 146 atoms): 1 to 3 s each on 4 vCPUs (AMD EPYC, Intel Xeon).", "PBEsol relaxation of a clean slab, 2 runs (140 atoms): 16 to 102 s each on 16 vCPUs (AMD EPYC).", "PBEsol points that relax a cluster, with the search for lower states (first steps chosen on PET-MAD-S v1.6.0, corrected to them), in the DFT code (141 atoms): 363 s on 16 vCPUs (Intel Xeon).", "rev-vdW-DF2 relaxation of a clean slab, 2 runs (140 atoms): 31 to 101 s each on 16 vCPUs (AMD EPYC).", "rev-vdW-DF2 points that relax a cluster, with the search for lower states (first steps chosen on PET-MAD-S v1.6.0, corrected to them), in the DFT code (141 atoms): 441 s on 16 vCPUs (Intel Xeon).", "r²SCAN+rVV10 single point of a clean slab, with the search for lower states, in the DFT code (140 atoms): 116 s on 16 vCPUs (AMD EPYC).", "r²SCAN+rVV10 states of a free atom in the DFT code (1 atoms): 323 s on 8 vCPUs (AMD EPYC).", "r²SCAN+rVV10 relaxation of a bulk metal in the DFT code (1 atoms): 10 s on 8 vCPUs (AMD EPYC).", "r²SCAN+rVV10 single point of a clean slab, for its band edges, in the DFT code (140 atoms): 9 s on one H200.", "PBEsol single point of a clean slab, with the search for lower states, in the DFT code (140 atoms): 68 s on 16 vCPUs (AMD EPYC).", "PBEsol states of a free atom in the DFT code (1 atoms): 22 s on 8 vCPUs (AMD EPYC).", "PBEsol relaxation of a bulk metal in the DFT code (1 atoms): 7 s on 8 vCPUs (AMD EPYC).", "rev-vdW-DF2 single point of a clean slab, with the search for lower states, in the DFT code (140 atoms): 81 s on 16 vCPUs (AMD EPYC).", "rev-vdW-DF2 states of a free atom in the DFT code (1 atoms): 52 s on 8 vCPUs (AMD EPYC).", "rev-vdW-DF2 relaxation of a bulk metal in the DFT code (1 atoms): 14 s on 8 vCPUs (AMD EPYC).", "HSE06+D3(BJ) single point of a clean slab, with the search for lower states, in the DFT code (140 atoms): 42 s on one H200.", "HSE06+D3(BJ) states of a free atom in the DFT code (1 atoms): 70 s on 8 vCPUs (AMD EPYC).", "HSE06+D3(BJ) single point of a clean slab, for its band edges, in the DFT code (140 atoms): 13 s on one H200."]}